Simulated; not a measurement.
{"property": "segregation of a dopant, solute or vacancy to a planar fault", "host": "GaN", "host_structure": "wurtzite", "fault": "extrinsic stacking fault on (0 0 0 1)", "guest": "Mn on a site of Ga, at a charge of −1", "series": ["Guests on sites of Ga at the extrinsic stacking fault on (0 0 0 1) in wurtzite GaN"], "definition": "A segregation energy is that of the cell with the guest at a site, less that with it at the reference, 13.9 Å from the fault's middle. A negative one means that the fault binds the guest. The cell has a uniform background of opposite charge, and no free carriers. The record is for this charge alone, which needn't be the stable one. The fault is polar: in r²SCAN an electron's potential energy steps by −0.287 eV across it, as the height rises towards the cation face. So a negative guest lies 0.287 eV higher anywhere below the fault, until free carriers screen the step. Its energies are shifted to count from the crystal on the other side, with the repeated cell's own field taken out. Every method takes r²SCAN's step, so they agree more than they otherwise would.", "method": "r²SCAN, with plane waves and PAW, in a fixed periodic cell of 264 sites, in which the faults lie 29 Å apart and the guest 11.0 Å from its images. The learned potential PET-MAD, which knows no charge, relaxed 24 starts, with the guest or its neighbours pushed off each site. r²SCAN relaxed every atom, from each ideal site, shaken and without symmetry. The plane waves faded out smoothly about a cutoff of 510 eV, with Gaussian smearing of 0.01 eV, and energies are taken to zero width. The k-mesh was 2×2×1, shifted off Γ. The DFT code's search for lower electronic states ran on each final structure, and included magnetic ones. HSE06 and PBEsol repeated the main sites as single points on r²SCAN's structures, at 480 and 480 eV. The structures were scaled by 1.000 for PBEsol, which brings the pure host to that functional's own volume. There is no spin–orbit coupling, and no vibration or temperature. Neighbours are listed out to 2.37 Å, or to 1.22 times the nearest one's distance if that is more.", "known_errors": "No segregation energy has been checked against a measurement. Wider or longer cells moved ten guests' energies by 0.003 eV (3%) on average, and at most by 0.019. A search with about three times the starts, and harder shakes, changed one of 32 cases drawn at random by over 0.01 eV: an interstitial H, by 0.08. None of those guests had a lone pair.", "segregation_energy_on_the_site_nearest_the_fault's_middle_eV": {"r2SCAN": 0.157, "HSE06": 0.177, "PBEsol": 0.126}, "agreement": "The methods agree on the sign. They span 0.051, or 33% of their mean size.", "lowest_site_near_the_fault": {"height_ang": 4.21, "segregation_energy_eV": {"r2SCAN": 0.0, "HSE06": 0.003, "PBEsol": -0.014}}, "sites": [{"height_ang": -0.98, "segregation_energy_eV": {"r2SCAN": 0.157, "HSE06": 0.177, "PBEsol": 0.126}, "r2SCAN": {"without_the_guest": {"stacking": "cubic", "neighbours_ang": "3 N at 1.947, 1 N at 1.953", "bader_charge_e": 1.66}, "neighbours_ang": "3 N at 2.055, 1 N at 2.067", "move_off_the_site_ang": 0.01, "bader_charge_e": 1.3, "moment_muB": 4.28, "gap_on_a_mesh_that_misses_the_band_edges_eV": 1.32}}, {"height_ang": 1.62, "segregation_energy_eV": {"r2SCAN": 0.057, "HSE06": 0.067, "PBEsol": 0.034}, "r2SCAN": {"without_the_guest": {"stacking": "cubic", "neighbours_ang": "3 N at 1.947, 1 N at 1.953", "bader_charge_e": 1.66}, "neighbours_ang": "3 N at 2.055, 1 N at 2.069", "move_off_the_site_ang": 0.01, "bader_charge_e": 1.3, "moment_muB": 4.29, "gap_on_a_mesh_that_misses_the_band_edges_eV": 1.43}}, {"height_ang": -3.57, "segregation_energy_eV": {"r2SCAN": 0.256}, "r2SCAN": {"without_the_guest": {"stacking": "cubic", "neighbours_ang": "3 N at 1.946, 1 N at 1.954", "bader_charge_e": 1.66}, "neighbours_ang": "4 N at 2.063", "move_off_the_site_ang": 0.02, "bader_charge_e": 1.31, "moment_muB": 4.3, "gap_on_a_mesh_that_misses_the_band_edges_eV": 1.25}}, {"height_ang": 4.21, "segregation_energy_eV": {"r2SCAN": 0.0, "HSE06": 0.003, "PBEsol": -0.014}, "r2SCAN": {"without_the_guest": {"stacking": "hexagonal", "neighbours_ang": "4 N at 1.949", "bader_charge_e": 1.66}, "neighbours_ang": "3 N at 2.056, 1 N at 2.068", "move_off_the_site_ang": 0.0, "bader_charge_e": 1.3, "moment_muB": 4.3, "gap_on_a_mesh_that_misses_the_band_edges_eV": 1.47}}, {"height_ang": 11.99, "segregation_energy_eV": {"r2SCAN": 0.001}, "r2SCAN": {"without_the_guest": {"stacking": "hexagonal", "neighbours_ang": "4 N at 1.948", "bader_charge_e": 1.67}, "neighbours_ang": "4 N at 2.064", "move_off_the_site_ang": 0.01, "bader_charge_e": 1.31, "moment_muB": 4.32, "gap_on_a_mesh_that_misses_the_band_edges_eV": 1.31}}, {"height_ang": -13.94, "role": "the reference", "stands_at_eV": 0.287, "r2SCAN": {"without_the_guest": {"stacking": "hexagonal", "neighbours_ang": "4 N at 1.948", "bader_charge_e": 1.67}, "neighbours_ang": "4 N at 2.064", "move_off_the_site_ang": 0.01, "bader_charge_e": 1.31, "moment_muB": 4.32, "gap_on_a_mesh_that_misses_the_band_edges_eV": 1.26}}], "clean_fault_r2SCAN": {"energy_mJ_per_m2": 78.7, "expansion_along_the_normal_ang": 0.013, "volume_for_each_site_ang3": 11.38}, "perfect_crystal_r2SCAN": {"space_group": "P6_3mc (186)", "unstrained_cell_to_which_the_indices_refer": {"a_ang": 3.184, "b_ang": 3.184, "c_ang": 5.184, "alpha": 90.0, "beta": 90.0, "gamma": 120.0}, "bulk_modulus_at_fixed_shape_and_sites_GPa": 197, "unstrained_gap_eV": 2.37}, "structures_r2SCAN": {"about": "The atoms are those nearest the guest, in Å from it, with z along the fault's normal.", "cell_ang": [[9.551, -5.514, 0.0], [0.0, 11.029, 0.0], [0.0, 0.0, 28.526]], "at_a_height_of_-0.98_ang": ["Mn 0.000 0.000 0.000", "N -1.679 -0.969 -0.683", "N 0.000 1.938 -0.683", "N 1.678 -0.969 -0.683", "N 0.000 0.000 2.067", "Ga 1.584 0.915 2.595", "Ga 0.000 -1.830 2.595", "Ga -1.585 0.915 2.595", "Ga -1.600 -0.924 -2.590", "Ga 0.000 1.847 -2.590", "Ga 1.600 -0.924 -2.590", "Ga 1.583 2.761 -0.012", "Ga 3.182 -0.010 -0.012", "Ga -1.600 -2.751 -0.012", "Ga 1.600 -2.751 -0.012", "Ga -3.183 -0.010 -0.012", "Ga -1.583 2.761 -0.012"], "at_the_reference": ["Mn 0.000 0.000 0.000", "N 0.000 0.000 2.064", "N -1.685 -0.973 -0.689", "N 1.685 -0.973 -0.689", "N 0.000 1.946 -0.689", "Ga -1.586 -0.916 2.590", "Ga 1.586 -0.916 2.590", "Ga 0.000 1.832 2.590", "Ga 1.582 2.762 -0.016", "Ga 3.183 -0.011 -0.016", "Ga -1.601 -2.751 -0.016", "Ga 1.601 -2.751 -0.016", "Ga -3.183 -0.011 -0.016", "Ga -1.582 2.762 -0.016", "Ga -1.601 -0.924 -2.592", "Ga 1.601 -0.924 -2.592", "Ga 0.000 1.849 -2.592", "N 0.000 0.000 -3.245"]}, "run_times": ["r²SCAN relaxation of the perfect crystal, in the DFT code (4 atoms): 12 s on 8 vCPUs (AMD EPYC).", "r²SCAN relaxation of a fault, with single points of it and of the perfect crystal, in the DFT code, 2 runs (22 to 42 atoms): 70 to 102 s each on 16 vCPUs (AMD EPYC).", "a search of a guest's sites and forms on the learned potential PET-MAD (264 atoms): 143 s on 16 vCPUs (AMD EPYC).", "r²SCAN runs of the wide cell without a guest, in the DFT code, 2 runs (264 atoms): 30 to 280 s each on 16 vCPUs (AMD EPYC).", "r²SCAN relaxation and single point of a guest at one site, in the DFT code, 6 runs (264 atoms): 1,457 to 1,827 s each on 16 vCPUs (AMD EPYC, Intel Xeon).", "HSE06 single points on r²SCAN's structures, in the DFT code (264 atoms): 24,504 s on 32 vCPUs (Intel Xeon).", "PBEsol search for the perfect crystal's volume, in the DFT code (4 atoms): 4 s on 8 vCPUs (AMD EPYC).", "PBEsol single points on r²SCAN's structures, in the DFT code, 4 runs (264 atoms): 527 to 980 s each on 16 vCPUs (AMD EPYC, Intel Xeon, Intel Xeon 6975P-C)."]}